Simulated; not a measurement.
{"title": "Zr dissolved in Ta₂AlC", "series": ["Guests in Ta₂AlC, on the Al site", "Guests in Ta₂AlC, on the Ta site", "Zr in conducting carbides, on a metal's site"], "method": "Plane-wave PAW DFT in our DFT code, in a neutral periodic cell of the ideal crystal, of fixed size, at 0 K, with no zero-point energy or spin–orbit coupling. The learned potential PET-OMat-S 1.0 proposed starting structures, and gives none of the values. r²SCAN relaxed them with quicker settings: a 2×2×2 k-mesh, a smearing of 0.2 eV, coarser grids, larger cores for a host's late metals, and plane waves that fade out around 390 eV. r²SCAN's energies are single points at those structures, on a 6×6×5 mesh (interpolated from a coarser one) with that cutoff at 390 eV and a search for lower electronic and magnetic states, and are extrapolated from a smearing of 0.1 eV to none. PBEsol, RPBE and optB86b-vdW gave single points on the coarse mesh, with spin only where r²SCAN has moments and with those structures stretched to each one's own lattice, and take r²SCAN's correction for the mesh. Tantalum has 13 valence electrons.", "definitions": "A solution energy is that of putting one guest atom in the crystal, and is positive where that costs energy. The guest comes from hexagonal close-packed Zr. A removed host atom joins its own pure element (body-centred cubic Ta; face-centred cubic Al; diamond), so energies for different sites aren't for one equilibrium. A relaxation volume is by how much the defect would swell the crystal at a fixed shape (which the bulk modulus also assumes), from the cell's pressure. The strain energy is roughly what that swelling would take off the solution energy, and hasn't been taken off.", "known_errors": "These solution energies haven't been checked against measurements. In tests, a final mesh 1.6 times as dense moved 9 solution energies by 0.03 eV on average (0.9% of their size, and 0.06 eV at most). Cells of twice the size moved 15 solution energies by 0.05 eV on average (1.4% of their size, and 0.19 eV at most). VASP in our DFT code's place moved 9 solution energies by 0.01 eV on average (0.3% of their size, and 0.03 eV at most).", "host": {"name": "Ta₂AlC", "structure": "layered MAX phase", "space_group": "P6_3/mmc (194)", "r²SCAN lattice constants, Å": [3.076, 3.076, 13.93], "r²SCAN bulk modulus, GPa": 205, "supercell": "128 sites, at least 12.3 Å from their images", "formation energy, eV per atom": {"r²SCAN": -0.62, "PBEsol": -0.58, "RPBE": -0.56, "optB86b-vdW": -0.57}}, "sites": {"on the Ta site": {"solution energy, eV": {"against pure Ta": {"r²SCAN": -0.41, "PBEsol": -0.38, "RPBE": -0.4, "optB86b-vdW": -0.43}}, "agreement": "r²SCAN, PBEsol, RPBE and optB86b-vdW put it from -0.43 to -0.38 eV, a spread of 12% of r²SCAN's value.", "in r²SCAN": {"guest's nearest atoms' distances, Å": {"C": [2.25, 2.26, 2.26], "Al": [2.86, 2.86, 2.87]}, "guest's moment, μB": 0.0, "relaxation volume, Å³": 4.7, "those distances in the perfect crystal, Å": {"C": [2.18, 2.18, 2.18]}, "guest's distance from the site, Å": 0.08, "largest move of a host atom, Å": 0.09, "strain energy of the fixed cell, eV": 0.01, "atoms around the guest (x y z from it, Å)": "C 0.00 -1.80 -1.35; C 1.56 0.91 -1.35; C -1.56 0.91 -1.35; Al 1.61 -0.92 2.17; Al -1.61 -0.92 2.17; Al 0.00 1.87 2.17; Ta 3.09 0.00 -0.09; Ta -3.09 0.00 -0.09; Ta 1.55 2.68 -0.09; Ta -1.55 2.68 -0.09; Ta 1.54 -2.68 -0.09; Ta -1.54 -2.68 -0.09; Ta 1.53 -0.87 -2.59; Ta -1.53 -0.87 -2.59; Ta 0.00 1.79 -2.59"}}, "on the Al site": {"solution energy, eV": {"against pure Al": {"r²SCAN": 0.82, "PBEsol": 0.85, "RPBE": 0.79, "optB86b-vdW": 0.84}}, "agreement": "r²SCAN, PBEsol, RPBE and optB86b-vdW put it from 0.79 to 0.85 eV, a spread of 7% of r²SCAN's value.", "in r²SCAN": {"guest's nearest atoms' distances, Å": {"Ta": [2.92, 2.92, 2.92, 2.92, 2.92, 2.92], "Al": [3.05, 3.05, 3.05, 3.05, 3.06, 3.07]}, "guest's moment, μB": 0.0, "relaxation volume, Å³": 8.6, "those distances in the perfect crystal, Å": {"Ta": [2.85, 2.85, 2.85, 2.85, 2.85, 2.85], "Al": [3.08, 3.08, 3.08, 3.08, 3.08, 3.08]}, "guest's distance from the site, Å": 0.01, "largest move of a host atom, Å": 0.08, "strain energy of the fixed cell, eV": 0.03, "atoms around the guest (x y z from it, Å)": "Ta 0.00 -1.79 2.30; Ta 0.00 -1.79 -2.30; Ta -1.56 0.90 -2.30; Ta -1.56 0.90 2.30; Ta 1.56 0.90 -2.30; Ta 1.56 0.90 2.30; Al -3.05 0.07 0.00; Al -1.48 -2.67 0.00; Al 1.48 -2.67 0.00; Al 3.05 0.07 0.00; Al -1.57 2.63 0.00; Al 1.58 2.63 0.00"}}}, "run_times": ["r²SCAN relaxation of the perfect supercell, in our DFT code (128 atoms): 80 s on 16 vCPUs (AMD EPYC).", "r²SCAN single points at the full cutoff, on the fine mesh with a search for lower electronic states, and on the coarse mesh, in our DFT code (128 atoms): 468 s on 32 vCPUs (AMD EPYC).", "single points in PBEsol, RPBE, optB86b-vdW, in our DFT code (128 atoms): 204 s on 8 vCPUs (AMD EPYC).", "relaxations of a reference crystal or molecule in each functional, in our DFT code, 10 runs (1 to 8 atoms): 4 to 43 s each on 8 vCPUs (AMD EPYC, Intel Xeon).", "a search for single sites' forms with the learned potential PET-OMat-S 1.0, which only proposes structures, 2 runs (128 atoms): 88 to 91 s each on 4 vCPUs (AMD EPYC).", "r²SCAN relaxations of one site, in our DFT code, 2 runs (128 atoms): 125 to 209 s each on 8 vCPUs (AMD EPYC 9755).", "r²SCAN single points at the full cutoff, on the fine mesh with a search for lower electronic states, and on the coarse mesh, in our DFT code, 2 runs (128 atoms): 33 s each on one H100.", "single points in PBEsol, RPBE, optB86b-vdW, in our DFT code, 2 runs (128 atoms): 10 to 12 s each on one H100."]}